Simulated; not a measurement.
{"material": "Al8Mo3", "structure_type": "space group C2/m", "space_group": "C2/m (12)", "method": "Plane-wave PAW DFT, on a perfect, fully ordered crystal. r²SCAN, PBEsol and RPBE each relaxed it at 0 K within its space group, and searched its primitive cell for a lower electronic or magnetic state. Each keeps its own lattice. The main method is r²SCAN, whose lattice and moments any further method takes, with no such search. Spin–orbit coupling is left out unless it's named. The values are thermal means at 295 K over the interpolated bands' Fermi surface, of both spins. ρλ is the resistivity times the mean free path if every state has the same path, and at equal specularity and reflection a lower one usually means that walls and grain boundaries cost less. Its mean is that of the mean conductivity. The ballistic conductance is per area of the named plane. Sheets are counted in the double-zone scheme where the space group sticks bands together. These values have no lab check of their own.", "conventional_cell_by_method": {"r²SCAN": {"a_A": 9.175, "b_A": 3.6323, "c_A": 10.0286, "beta_deg": 100.9}, "PBEsol": {"a_A": 9.1635, "b_A": 3.6245, "c_A": 10.0059, "beta_deg": 100.85}, "RPBE": {"a_A": 9.2799, "b_A": 3.6765, "c_A": 10.1433, "beta_deg": 100.78}}, "primitive_cell_in_r²SCAN": {"vectors_A": [[4.5875, -1.8162, 0.0], [4.5875, 1.8162, 0.0], [-1.8962, 0.0, 9.8477]], "fractional_sites": [["Al", 0.2723, 0.2723, 0.9098], ["Al", 0.7277, 0.7277, 0.0902], ["Al", 0.4605, 0.4605, 0.1795], ["Al", 0.5395, 0.5395, 0.8205], ["Al", 0.1865, 0.1865, 0.2777], ["Al", 0.8135, 0.8135, 0.7223], ["Al", 0.3681, 0.3681, 0.5418], ["Al", 0.6319, 0.6319, 0.4582], ["Mo", 0.0, 0.0, 0.0], ["Mo", 0.0947, 0.0947, 0.6595], ["Mo", 0.9053, 0.9053, 0.3405]]}, "doubts": ["Some of these results are doubtful; see the notes after them."], "by_method": {"r²SCAN": {"rho_lambda_1e-16_ohm_m2": {"xx, along a": 376.0, "yy, along b": 655.0, "zz": 418.0, "xz": -34.1, "mean": 453.0}, "ballistic_conductance_1e15_S_m2": {"(001)": 0.0176, "(100)": 0.0192, "(010)": 0.0131, "(110)": 0.014, "(101)": 0.019, "(011)": 0.0138, "(111)": 0.0145, "mean over all planes": 0.0166}, "area_of_both_spins_per_A2": 0.675, "mean_speed_1e5_m_s": 2.47, "states_per_eV_and_atom": 0.033}, "PBEsol": {"rho_lambda_1e-16_ohm_m2": {"xx, along a": 302.0, "yy, along b": 501.0, "zz": 373.0, "xz": -28.1, "mean": 373.0}, "ballistic_conductance_1e15_S_m2": {"(001)": 0.0203, "(100)": 0.0237, "(010)": 0.0167, "(110)": 0.0177, "(101)": 0.0228, "(011)": 0.0173, "(111)": 0.0179, "mean over all planes": 0.0201}, "area_of_both_spins_per_A2": 0.819, "mean_speed_1e5_m_s": 2.28, "states_per_eV_and_atom": 0.0412}, "RPBE": {"rho_lambda_1e-16_ohm_m2": {"xx, along a": 349.0, "yy, along b": 628.0, "zz": 427.0, "xz": -40.0, "mean": 437.0}, "ballistic_conductance_1e15_S_m2": {"(001)": 0.0176, "(100)": 0.0205, "(010)": 0.0136, "(110)": 0.0147, "(101)": 0.0199, "(011)": 0.0142, "(111)": 0.015, "mean over all planes": 0.0171}, "area_of_both_spins_per_A2": 0.699, "mean_speed_1e5_m_s": 2.27, "states_per_eV_and_atom": 0.0373}, "r²SCAN with spin–orbit coupling": {"rho_lambda_1e-16_ohm_m2": {"xx, along a": 378.0, "yy, along b": 657.0, "zz": 420.0, "xz": -33.9, "mean": 456.0}, "ballistic_conductance_1e15_S_m2": {"(001)": 0.0175, "(100)": 0.0191, "(010)": 0.0131, "(110)": 0.0139, "(101)": 0.0189, "(011)": 0.0138, "(111)": 0.0144, "mean over all planes": 0.0165}, "area_of_both_spins_per_A2": 0.671, "mean_speed_1e5_m_s": 2.46, "states_per_eV_and_atom": 0.0329}, "LAK": {"rho_lambda_1e-16_ohm_m2": {"xx, along a": 411.0, "yy, along b": 725.0, "zz": 445.0, "xz": -42.7, "mean": 491.0}, "ballistic_conductance_1e15_S_m2": {"(001)": 0.0165, "(100)": 0.0176, "(010)": 0.0117, "(110)": 0.0127, "(101)": 0.0176, "(011)": 0.0125, "(111)": 0.0136, "mean over all planes": 0.0153}, "area_of_both_spins_per_A2": 0.623, "mean_speed_1e5_m_s": 2.63, "states_per_eV_and_atom": 0.0296}, "TASK": {"rho_lambda_1e-16_ohm_m2": {"xx, along a": 449.0, "yy, along b": 765.0, "zz": 457.0, "xz": -47.4, "mean": 520.0}, "ballistic_conductance_1e15_S_m2": {"(001)": 0.0159, "(100)": 0.0163, "(010)": 0.0111, "(110)": 0.012, "(101)": 0.0166, "(011)": 0.0119, "(111)": 0.0128, "mean over all planes": 0.0144}, "area_of_both_spins_per_A2": 0.588, "mean_speed_1e5_m_s": 2.62, "states_per_eV_and_atom": 0.0288}}, "no_result": {"HSE06": "It has a gap in this method, with no sampled state within 0.05 eV of the chemical potential."}, "mean_rho_lambda": {"range_across_methods_as_percent_of_their_mean": 32.0, "over_copper's_in_the_same_functional": {"r²SCAN": 68.9, "PBEsol": 57.2, "RPBE": 63.2, "r²SCAN with spin–orbit coupling": 69.2, "LAK": 74.5, "TASK": 79.2}}, "sheets_in_r²SCAN_at_0_K_with_at_least_1_percent_of_the_area": [{"copies": 1, "form": "closed, around electrons", "percent_of_the_area": 40.0, "mean_speed_1e5_m_s": 2.74}, {"copies": 2, "form": "closed, around holes", "percent_of_the_area": 50.0, "mean_speed_1e5_m_s": 0.971}, {"copies": 1, "form": "closed, around electrons", "percent_of_the_area": 9.7, "mean_speed_1e5_m_s": 4.31}], "percent_of_the_projected_states_within_0.1_eV_of_the_Fermi_level_in_r²SCAN": {"Al s": 12, "Al p": 34, "Al d": 2, "Mo p": 2, "Mo d": 50}, "notes_on_the_results": {"doubts": ["It has a gap in HSE06, so it may be no metal. A hybrid's coarse mesh can open a false gap."]}, "run_times": ["r²SCAN relaxation of the crystal, with a search for lower electronic states, in the DFT code (11 atoms): 291 s on 16 vCPUs (AMD EPYC).", "PBEsol relaxation of the crystal, with a search for lower electronic states, in the DFT code (11 atoms): 185 s on 32 vCPUs (AMD EPYC).", "RPBE relaxation of the crystal, with a search for lower electronic states, in the DFT code (11 atoms): 199 s on 32 vCPUs (Intel Xeon).", "r²SCAN Fermi surface, in the DFT code (11 atoms): 36 s on 16 vCPUs (AMD EPYC).", "PBEsol Fermi surface, in the DFT code (11 atoms): 27 s on 16 vCPUs (AMD EPYC).", "RPBE Fermi surface, in the DFT code (11 atoms): 40 s on 16 vCPUs (AMD EPYC).", "r²SCAN with spin–orbit coupling Fermi surface, in the DFT code (11 atoms): 221 s on 16 vCPUs (Intel Xeon).", "LAK Fermi surface, in the DFT code (11 atoms): 59 s on 16 vCPUs (Intel Xeon).", "TASK Fermi surface, in the DFT code (11 atoms): 48 s on 16 vCPUs (AMD EPYC).", "HSE06 Fermi surface, in the DFT code (11 atoms): 89 s on 16 vCPUs (AMD EPYC)."]}